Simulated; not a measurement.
{"formula": "BiSb3", "space_group": "R-3m", "property": "Bader charges", "method": {"name": "r²SCAN+rVV10, with Bader's analysis of the density", "program": "our DFT code", "known_error": "In our tests on over 100 crystals, our DFT code's and VASP's mean charges of an element differed by 0.01 e in the median, and by about 0.3 e at most, in perchlorates, where our DFT code's match a calculation with all the electrons."}, "notes": ["A Bader charge is not an oxidation state: in a salt it's usually smaller, and in an alloy it also counts how the atoms share the space.", "Our own script averages the atoms' charges, and gives any maximum of the density on a bond between two like atoms of a non-metal or metalloid to those atoms.", "Electrons between the atoms, as in an electride, count as an atom's unless the density has a maximum there.", "The values leave out spin–orbit coupling."], "structure": {"cell": {"a": 8.758, "c": 11.638}, "sites": [["Bi", "6c", 0, 0, 0.2353], ["Sb", "18h", 0.1639, 0.8361, 0.5648]], "relaxed_in": "r²SCAN+rVV10", "starting_structure": "a guess, made by putting other elements into another crystal's structure, and relaxing or resizing it with learned potentials"}, "values": {"mean_charges_e": {"Bi": 0.22, "Sb": -0.07}, "mean_basin_volumes_Å3": {"Bi": 31.7, "Sb": 32.4}}, "ground_state": {"method": "r²SCAN+rVV10", "program": "our DFT code", "energy_above_hull_meV_per_atom": 7, "magnetic_order": "none"}, "notes_on_the_results": {"notes": ["The remaining notes are on the crystal's structure and ground state.", "Spin–orbit coupling takes the ground state's density of states at the Fermi level from 0.08 to 0.10 per eV per atom."]}, "run_times": {"this_property": ["Our DFT code, r²SCAN+rVV10 single point with Bader charges (8 atoms, 500 k-points): 10 s on 16 vCPUs (AMD EPYC)."]}}